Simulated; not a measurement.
{"material": "P4/nmm LaSF(001) on Fd-3m ZnFe₂O₄(100)", "family": "junctions of semiconductors and insulators", "design": {"substrate": "ZnFe2O4", "film": "LaSF", "fit": 1}, "method": "One abrupt interface between two stoichiometric slabs in vacuum, at 0 K, with the film strained to the substrate. Indices are on the axes of each space group's standard setting. Each crystal was relaxed beforehand in r²SCAN+rVV10 in VASP. The learned potential PET-MAD ranked its faces and endings, and with D3 chose the arrangement, and but for magnetic metals and some other magnets set the film's thinning and inner displacements and each slab's far face, which DFT holds as they are. r²SCAN+rVV10 in our DFT code (PAW, 480 eV, dipole correction) relaxed up to 6 Å on each side of the interface, and the same atoms of each slab alone, for up to three pairs of endings. The values are those of the pair with the highest work of separation less the cost of its two cuts, which is the potential's less what the bare slabs gain in DFT. Band edges are those of the unstrained bulk crystals in HSE06, plus any spin–orbit shift from r²SCAN in VASP, lined up by the atoms' potentials in each slab's middle, and followed to the interface along any field there.", "check_against_measurements": {"summary": "The valence offsets were compared with published measurements on 103 pairs, whatever face was measured, and the conduction offsets on 40, many of them derived from measured gaps. They were 0.91 and 0.93 eV off (root mean square). Half of the valence offsets were within 0.38 eV, but 19 missed by over 1 eV, and the worst by 3.9 eV. Sorted afterwards, those with a face that is said to be made neutral by a partly filled plane, or with a warning of a field, did no better than predicting no change, and those with a gap of over 6 eV were about 1.2 eV off. The work and the dipole are unchecked. About a fifth of the library was added after this comparison: most of its magnets, ordered alloys and semimetals, every crystal of over 24 atoms, and those with Pr, Nd or a noble gas.", "properties": {"valence offset": {"bar": "missed, with a mean error in a change of 0.92 eV, against a bar of 0.35 and 1.76 for predicting no change", "least_change_taken_as_resolved": "0.95 eV"}, "conduction offset": {"bar": "missed, with a mean error in a change of 0.70 eV, against a bar of 0.35 and 1.42 for predicting no change", "least_change_taken_as_resolved": "0.95 eV"}}}, "known_limit": "Our DFT code often warns that a k-mesh, which is shifted off Γ, lacks the crystal's symmetry. For 107 bulk crystals with that warning, the HSE06 gaps were within 0.1 eV of VASP's. Its effect on the slabs is untested.", "warnings": ["HSE06 can miss a magnet's gap by over 1 eV. It makes those of iron(III)'s and chromium(III)'s oxides too wide, and those of manganese(II)'s compounds too narrow.", "Nothing tests how far the two crystals would react in time, or whether this interface could be grown. Other faces, endings or oxygen contents can give very different values."], "caution": "Some of these results are doubtful; see the notes after them.", "substrate": {"formula": "ZnFe2O4", "space_group": "Fd-3m", "lattice_lengths_A": [8.375, 8.375, 8.446], "face": "(100)", "cells_in_the_ending": 1, "outer_planes_before_relaxing": "FeO₂, Zn at 1.1 Å, Fe₂O₄ at 2.2 Å (the cut goes through a plane of Fe₂O₄, and leaves it partly filled, with FeO₂)", "on_the_relaxed_bare_face": "each element's outermost atom lies at a depth of 0.0 Å for O, 0.4 Å for Fe and 1.5 Å for Zn", "space_group_note": "The group is that without the spins. The cell was relaxed in a magnetic order of lower symmetry.", "hse06_gap_eV": 2.89, "r2scan_rvv10_gap_without_spin_orbit_coupling_eV": 0.92, "spin_orbit_coupling_included": false, "bare_ionisation_energy_eV": 7.86, "bare_electron_affinity_eV": 4.97}, "film": {"formula": "LaSF", "space_group": "P4/nmm", "lattice_lengths_A": [4.039, 4.039, 6.932], "face": "(001)", "cells_in_the_ending": 1, "outer_planes_before_relaxing": "S, La at 0.8 Å, F₂ at 2.4 Å", "on_the_relaxed_bare_face": "each element's outermost atom lies at a depth of 0.0 Å for S, 0.8 Å for La and 2.3 Å for F", "note": "The lattice lengths are the unstrained crystal's, and the bare levels the strained film's.", "hse06_gap_eV": 2.35, "r2scan_rvv10_gap_without_spin_orbit_coupling_eV": 1.82, "spin_orbit_coupling_included": true, "bare_ionisation_energy_eV": 6.86, "bare_electron_affinity_eV": 4.51}, "fit": "2 cells of LaSF(001) on 1 of ZnFe₂O₄(100), with [1-10] along [011], in 35.4 Å² and 113 atoms; the film is strained by +4.6% and +3.7% in the plane and −4.6% along its normal", "values": {"valence_offset_eV": -0.09, "conduction_offset_eV": -0.62, "work_of_separation_J_per_m2": 2.23, "shortest_distance_across_A": 2.19, "interface_dipole_eV": -1.08, "alignment": "between types I and II, as the two valence edges are nearly level"}, "standard_errors": {"valence_offset_eV": 0.02, "conduction_offset_eV": 0.02}, "definitions": {"valence_offset_eV": "The film's valence edge less the substrate's.", "conduction_offset_eV": "The film's conduction edge less the substrate's.", "work_of_separation_J_per_m2": "The energy to part the interface into two relaxed slabs, with the film still strained.", "shortest_distance_across_A": "The shortest distance between an atom of the substrate and one of the film.", "interface_dipole_eV": "How far joining raises the film's levels against the substrate's, from where a common vacuum level puts them.", "standard_errors": "Rough allowances for tied endings, a field in a slab, charge in r²SCAN's bands or a semimetal's gap on the k-mesh. They aren't statistical, and leave out the method's own error."}, "search": ["the learned potential PET-MAD, with D3's dispersion, relaxed 32 placings of 2 pairs of endings, and has a work of separation of 2.08 J/m² for this one", "ZnFe₂O₄ ends, before relaxing and in one cell of its face, in FeO₂, Zn at 1.1 Å, Fe₂O₄ at 2.2 Å (the cut goes through a plane of Fe₂O₄, and leaves it partly filled, with FeO₂)", "LaSF ends, before relaxing and in one cell of its face, in S, La at 0.8 Å, F₂ at 2.4 Å", "the potential has no spin, and was given Ga in place of Fe"], "other_endings": ["in the same DFT with ZnFe₂O₄ ending in another arrangement of the same planes, which ranks 0.02 J/m² behind: valence offset −0.12 eV, conduction offset −0.66 eV, dipole −1.08 eV and work of separation 2.23 J/m², with a bare ionisation energy of 7.82 eV for ZnFe₂O₄ and La–O nearest across (its joined cell's furthest atom, of O, moved 2.62 Å; less sure, for states deep in a bare slab's gap, a rearranged joined cell and a rearranged bare slab)", "another pair of endings ties with the first, in this ranking or in the potential's alone, so its values could have come first"], "bonding": "shortest distance across 2.19 Å (La–O, the film's atom first); contacts within 1.17 times their covalent radii and 0.7 Å of both atoms' shortest: La–O 5.7 per nm² at 2.19 Å, S–Zn 2.8 per nm² at 2.44 Å, S–Fe 5.7 per nm² at 2.46–2.55 Å", "magnetism": ["bulk ZnFe₂O₄ is antiferromagnetic, with 4.1 µB on Fe, which came lowest from 2 collinear starts in VASP's r²SCAN before it was relaxed, by 27 meV for each magnetic atom; longer and non-collinear orders weren't tried, and the real crystal's may differ", "in our DFT code's spheres, which differ from VASP's, its magnetic atoms nearest the interface have 3.5 µB on Fe, against 3.4 µB on Fe at the bare face; inside the slab they have 3.9 µB on Fe", "ZnFe₂O₄'s cells are counted as magnetic ones, and its slab's moments needn't cancel", "ZnFe₂O₄'s edges leave out spin–orbit coupling", "with spins started as in the bulk, the joined cell has 0.0 µB, and its parts 0.0"], "moments_of_the_structures_atoms_bohr_magnetons": [0.25, 3.31, 0.41, 0.01, -0.04, 0.14, 3.79, -3.62, -0.12, 0.09, 0.0, -0.17, 0.07, 3.83, -3.84, -0.1, 0.12, -0.0, -0.11, 0.11, 3.86, -3.86, -0.11, 0.11, 0.0, -0.11, 0.11, 3.89, -3.89, -0.11, 0.11, -0.0, -0.11, 0.11, 3.89, -3.89, -0.11, 0.11, 0.0, -0.11, 0.11, 3.89, -3.89, -0.11, 0.11, 0.0, -0.11, 0.11, 3.89, -3.89, -0.11, 0.11, -0.0, -0.11, 0.11, 3.89, -3.89, -0.12, 0.1, 0.0, -0.11, 0.11, 3.88, -3.85, -0.09, 0.16, -0.0, -0.12, 0.13, 3.66, -3.78, -0.16, 0.03, -0.01, -0.25, -3.51, -0.18, -0.0, 0.0, 0.0, 0.0, -0.0, -0.0, -0.0, -0.0, -0.0, -0.0, -0.0, -0.0, -0.0, -0.0, -0.0, -0.0, -0.02, -0.09, -0.0, 0.0, 0.0, 0.0, -0.0, -0.0, -0.0, -0.0, -0.0, -0.0, -0.0, -0.0, -0.0, -0.0, -0.0, -0.01, -0.01, -0.12], "structure": {"cell_A": [[5.947, 0.0, 0.0], [0.05, 5.947, 0.0], [0.0, 0.0, 56.0]], "symbols": "O Fe O Zn O O Fe Fe O O Zn O O Fe Fe O O Zn O O Fe Fe O O Zn O O Fe Fe O O Zn O O Fe Fe O O Zn O O Fe Fe O O Zn O O Fe Fe O O Zn O O Fe Fe O O Zn O O Fe Fe O O Zn O O Fe Fe O O Zn O Fe O S La F F La S S La F F La S S La F F La S S La F F La S S La F F La S S La F F La S", "substrate_atoms": 77, "positions_from_the_learned_potential_A": [[2.83, 0.41, 6.8], [1.44, 1.31, 7.27], [0.04, 2.35, 7.18], [3.92, 0.04, 8.26], [1.47, 4.22, 9.11], [1.56, 1.57, 9.2], [5.91, 2.98, 8.98], [2.87, 3.0, 9.39], [4.35, 1.67, 9.3], [4.39, 4.32, 9.17], [1.52, 5.82, 10.23], [3.14, 3.01, 11.27], [5.79, 2.98, 11.09], [4.52, 4.46, 11.24], [4.48, 1.5, 11.25], [5.84, 5.94, 11.32], [3.18, 5.94, 11.32], [1.43, 2.97, 12.26], [4.47, 1.36, 13.21], [4.5, 4.58, 13.21], [3.02, 5.95, 13.29], [0.05, 5.95, 13.29], [1.53, 4.58, 13.38], [1.49, 1.36, 13.38], [4.49, 2.97, 14.34], [0.12, 0.0, 15.3], [2.9, 5.94, 15.3], [1.5, 1.49, 15.39], [1.52, 4.46, 15.39], [2.88, 2.97, 15.47], [0.15, 2.98, 15.47], [4.51, 5.95, 16.43], [1.52, 4.34, 17.4], [1.5, 1.61, 17.4], [0.03, 2.97, 17.48], [3.0, 2.97, 17.48], [4.48, 1.61, 17.57], [4.49, 4.34, 17.57], [1.54, 5.95, 18.53], [3.12, 2.98, 19.49], [5.85, 2.97, 19.49], [4.5, 4.46, 19.58], [4.47, 1.49, 19.58], [5.87, 5.94, 19.66], [3.1, 0.0, 19.66], [1.51, 2.97, 20.62], [4.47, 1.36, 21.59], [4.5, 4.58, 21.59], [3.02, 5.95, 21.67], [0.05, 5.95, 21.67], [1.53, 4.58, 21.75], [1.49, 1.36, 21.75], [4.49, 2.97, 22.72], [0.12, 0.0, 23.68], [2.9, 5.94, 23.68], [1.5, 1.49, 23.76], [1.52, 4.46, 23.76], [2.88, 2.97, 23.85], [0.15, 2.98, 23.85], [4.46, 0.05, 24.79], [1.53, 4.3, 25.73], [1.51, 1.64, 25.75], [5.97, 2.97, 25.82], [3.0, 2.96, 25.8], [4.49, 1.66, 25.94], [4.49, 4.31, 25.83], [1.64, 5.93, 26.82], [3.14, 3.04, 27.84], [5.79, 3.07, 27.81], [4.45, 4.55, 27.72], [4.4, 1.53, 27.95], [5.89, 5.93, 27.9], [3.21, 0.03, 27.88], [1.48, 3.13, 28.92], [4.84, 1.48, 29.82], [0.21, 0.1, 29.73], [1.55, 4.75, 29.97], [4.71, 1.79, 49.2], [1.75, 1.78, 48.38], [0.27, 3.27, 46.86], [0.24, 0.29, 46.85], [4.71, 1.78, 45.34], [1.74, 1.78, 44.58], [4.71, 1.78, 42.49], [1.74, 1.78, 41.74], [0.26, 3.27, 40.24], [0.24, 0.29, 40.23], [4.71, 1.78, 38.73], [1.74, 1.78, 37.97], [4.71, 1.78, 35.88], [1.73, 1.77, 35.14], [0.29, 3.22, 33.61], [0.27, 0.34, 33.58], [4.68, 1.81, 31.99], [1.66, 1.74, 30.98], [1.76, 4.76, 49.2], [4.74, 4.76, 48.38], [3.22, 0.29, 46.86], [3.24, 3.27, 46.85], [1.76, 4.75, 45.34], [4.74, 4.75, 44.58], [1.76, 4.75, 42.49], [4.74, 4.76, 41.74], [3.21, 0.29, 40.24], [3.24, 3.27, 40.23], [1.76, 4.75, 38.73], [4.74, 4.75, 37.97], [1.76, 4.75, 35.88], [4.75, 4.76, 35.11], [3.18, 0.34, 33.59], [3.22, 3.22, 33.56], [1.79, 4.72, 32.15], [4.76, 4.75, 31.26]], "relaxed_positions_A": [[2.83, 0.41, 6.8], [1.44, 1.31, 7.27], [0.04, 2.35, 7.18], [3.92, 0.04, 8.26], [1.47, 4.22, 9.11], [1.56, 1.57, 9.2], [5.91, 2.98, 8.98], [2.87, 3.0, 9.39], [4.35, 1.67, 9.3], [4.39, 4.32, 9.17], [1.52, 5.82, 10.23], [3.14, 3.01, 11.27], [5.79, 2.98, 11.09], [4.52, 4.46, 11.24], [4.48, 1.5, 11.25], [5.84, 5.94, 11.32], [3.18, 5.94, 11.32], [1.43, 2.97, 12.26], [4.47, 1.36, 13.21], [4.5, 4.58, 13.21], [3.02, 5.95, 13.29], [0.05, 5.95, 13.29], [1.53, 4.58, 13.38], [1.49, 1.36, 13.38], [4.49, 2.97, 14.34], [0.12, 0.0, 15.3], [2.9, 5.94, 15.3], [1.5, 1.49, 15.39], [1.52, 4.46, 15.39], [2.88, 2.97, 15.47], [0.15, 2.98, 15.47], [4.51, 5.95, 16.43], [1.52, 4.34, 17.4], [1.5, 1.61, 17.4], [0.03, 2.97, 17.48], [3.0, 2.97, 17.48], [4.48, 1.61, 17.57], [4.49, 4.34, 17.57], [1.54, 5.95, 18.53], [3.12, 2.98, 19.49], [5.85, 2.97, 19.49], [4.5, 4.46, 19.58], [4.47, 1.49, 19.58], [5.87, 5.94, 19.66], [3.1, 0.0, 19.66], [1.51, 2.97, 20.62], [4.47, 1.36, 21.59], [4.5, 4.58, 21.59], [3.02, 5.95, 21.67], [0.05, 5.95, 21.67], [1.53, 4.58, 21.75], [1.49, 1.36, 21.75], [4.49, 2.97, 22.72], [0.12, 0.0, 23.68], [2.9, 5.94, 23.68], [1.5, 1.49, 23.76], [1.52, 4.46, 23.76], [2.88, 2.97, 23.85], [0.15, 2.98, 23.85], [4.46, 0.06, 24.79], [1.53, 4.32, 25.76], [1.52, 1.61, 25.77], [5.99, 2.95, 25.88], [3.01, 2.96, 25.83], [4.48, 1.65, 25.95], [4.48, 4.35, 25.86], [1.61, 5.93, 26.85], [3.11, 3.06, 27.89], [5.83, 3.06, 27.86], [4.44, 4.57, 27.78], [4.35, 1.54, 28.04], [5.9, 5.92, 27.93], [3.18, 0.05, 27.9], [1.47, 3.09, 29.0], [4.83, 1.49, 29.9], [0.22, 0.09, 29.76], [1.59, 4.76, 29.98], [4.72, 1.79, 49.21], [1.75, 1.78, 48.38], [0.28, 3.26, 46.86], [0.25, 0.29, 46.85], [4.72, 1.78, 45.34], [1.75, 1.78, 44.59], [4.72, 1.78, 42.49], [1.75, 1.78, 41.74], [0.27, 3.26, 40.24], [0.24, 0.29, 40.23], [4.72, 1.78, 38.73], [1.75, 1.78, 37.97], [4.72, 1.78, 35.88], [1.73, 1.77, 35.14], [0.29, 3.23, 33.63], [0.27, 0.33, 33.59], [4.68, 1.8, 32.06], [1.68, 1.75, 31.03], [1.77, 4.76, 49.21], [4.75, 4.75, 48.38], [3.22, 0.29, 46.86], [3.25, 3.26, 46.85], [1.77, 4.75, 45.34], [4.74, 4.75, 44.59], [1.77, 4.75, 42.49], [4.74, 4.75, 41.74], [3.22, 0.29, 40.24], [3.24, 3.26, 40.23], [1.77, 4.75, 38.73], [4.74, 4.75, 37.97], [1.77, 4.75, 35.88], [4.76, 4.76, 35.1], [3.19, 0.33, 33.6], [3.22, 3.22, 33.58], [1.8, 4.71, 32.16], [4.77, 4.74, 31.26]], "largest_force_eV_per_A": 0.077}, "notes_on_the_results": {"warnings": ["ZnFe₂O₄'s bare levels, and so the dipole, are those of its partly filled plane, and may be far from a real surface's. So may the line-up, where the crystals hardly bond.", "In the slab of LaSF, the elements' potentials have shifted from the bulk's by amounts that differ by 0.27 eV, and their mean places its edges."]}, "run_times": ["structure search with the learned potential PET-MAD and D3 (113 atoms): 283 s on 16 vCPUs (Intel Xeon).", "r²SCAN+rVV10 potentials and edges of a bulk crystal in our DFT code, 2 runs (6 to 14 atoms): 9 to 14 s each on 16 vCPUs (AMD EPYC, Intel Xeon).", "HSE06 band edges of a bulk crystal in our DFT code, 2 runs (6 to 14 atoms): 19 to 39 s each on 16 vCPUs (Intel Xeon).", "r²SCAN+rVV10 relaxation of a slab in our DFT code, 5 runs (36 to 113 atoms): 39 to 1,530 s each on 16 vCPUs (AMD EPYC, Intel Xeon).", "r²SCAN+rVV10 single point of a slab in our DFT code, 5 runs (36 to 113 atoms): 14 to 357 s each on 16 vCPUs (Intel Xeon)."]}